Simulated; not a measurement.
{"formula": "Sn2O(CO3)", "space_group": "P2_12_12_1", "property": "core-level binding energy in X-ray photoemission", "of": {"line": "Sn 3d5/2"}, "method": {"name": "HSE06 without the valence electrons' spin–orbit coupling, with a core electron taken out of one atom in a supercell of 56 atoms, and the valence electrons relaxed (ΔSCF)", "program": "dft", "known_error": "In our tests without moments, this calculation in HSE06 put 15 measured lines of elements past Ti too low by 0.4 to 2.8 eV, so only differences between one element's crystals should be set against measurements."}, "notes": ["The hole leaves the supercell charged. The DFT code adds 0.54 eV for its periodic images, with the electrons' permittivity of 3.5 to 4.2 that it gives in r²SCAN.", "Counted from the valence band's top, an energy tells as much of that top as of the atom's charge, and a spectrum that is counted from the Fermi level would lie higher.", "The sites of Sn are numbered as the structure lists them, and a value without a site is the mean over its atoms.", "The energies are the calculation's own, with no measured line to set their scale. In the supercell, the DFT code's search for a lower state of the electrons was off. Satellites, vibrations and surfaces are left out.", "The remaining notes are on the crystal's structure and ground state.", "The gap in r²SCAN is typically 20 to 30% too narrow, by our tests."], "values": {"binding_energy_from_the_valence_band_top_eV": 482.41, "binding_energy_from_the_valence_band_top_by_site_eV": {"Sn1": 482.27, "Sn2": 482.55}, "counted_from": "the valence band's top"}, "structure": {"cell": {"a": 5.262, "b": 9.082, "c": 9.61}, "sites": [["Sn", "4a", 0.1719, 0.0988, 0.5003], ["Sn", "4a", 0.1907, 0.6794, 0.7091], ["C", "4a", 0.2611, 0.3567, 0.7382], ["O", "4a", 0.0193, 0.5885, 0.2129], ["O", "4a", 0.0666, 0.4412, 0.752], ["O", "4a", 0.1811, 0.697, 0.9279], ["O", "4a", 0.2327, 0.2162, 0.7499]], "relaxed_in": "r²SCAN", "starting_structure": "a guess, made by putting other elements into another crystal's structure, and relaxing or resizing it with learned potentials"}, "ground_state": {"method": "r²SCAN", "program": "dft", "energy_above_hull_meV_per_atom": 220, "magnetic_order": "none"}, "notes_on_the_results": {"notes": ["The same calculation in plain r²SCAN gives a mean of 485.20 eV. Part of that difference is the core's own, and alike in all of the element's crystals."]}, "run_times": {"this_property": ["HSE06 single point (28 atoms, 8 k-points): 46 s on 16 vCPUs (AMD EPYC).", "r²SCAN DFPT permittivity and Born charges with their ground state (28 atoms, 24 k-points, further k-points of its own for the field's response): 25 s on 16 vCPUs (AMD EPYC).", "pydefect, image-charge correction: 2 s on 4 vCPUs (AMD EPYC).", "HSE06 ΔSCF core-level binding energy from a ground state and a spin-polarised core-hole run, 2 runs (56 atoms, 4 k-points): 24 to 29 min each on 16 vCPUs (AMD EPYC).", "r²SCAN single point (28 atoms, 8 k-points): 15 s on 4 vCPUs (AMD EPYC).", "r²SCAN ΔSCF core-level binding energy from a ground state and a spin-polarised core-hole run, 2 runs (56 atoms, 4 k-points): 48 to 53 s each on 16 vCPUs (AMD EPYC).", "Together these used 15 vCPU-hours."]}}